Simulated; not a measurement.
{"material": "Fm-3m TiC(100) on P6₃mc GaN(10-10)", "family": "metals on semiconductors and insulators", "design": {"substrate": "GaN", "film": "TiC", "fit": 1}, "method": "One abrupt interface between two stoichiometric slabs in vacuum, at 0 K, with the film strained to the substrate. Indices are on the axes of each space group's standard setting. Each crystal was relaxed beforehand in r²SCAN+rVV10 in VASP. The learned potential PET-MAD ranked its faces and endings, and with D3 chose the arrangement, and but for magnetic metals and some other magnets set the film's thinning and inner displacements and each slab's far face, which DFT holds as they are. r²SCAN+rVV10 in our DFT code (PAW, 480 eV, dipole correction) relaxed up to 6 Å on each side of the interface, and the same atoms of each slab alone, for up to three pairs of endings. The values are those of the pair with the highest work of separation less the cost of its two cuts, which is the potential's less what the bare slabs gain in DFT. Band edges are those of the unstrained bulk crystals in HSE06, plus any spin–orbit shift from r²SCAN in VASP, lined up by the atoms' potentials in each slab's middle, and followed to the interface along any field there.", "check_against_measurements": {"summary": "The barriers were compared with published measurements on 249 pairs, whatever face was measured and with a pair's two barriers related by its measured gap, and were 0.45 eV off for electrons and 0.53 for holes (root mean square), with the largest misses on wide gaps. Their differences between two substrates under one metal beat predicting none, though for electrons only narrowly without the gaps of over 5 eV, but those between two metals on one substrate didn't: they were 0.44 eV off against 0.38, though 70% of those measured at 0.2 eV or more had the right sign. The works were compared with those of 62 pairs, mostly from liquid drops on ceramics or glass and then raised by 28% (the median by which the solid metals' calculated surface energies exceed their liquids' measured surface tensions), and were 0.76 J/m² too high on average, most of all on nitrides, SiC and diamond, and their differences were worse than predicting none (1.04 against 0.54 J/m²). The dipole is unchecked. Where two metals' barriers were calculated to differ by 0.65 eV or more, the measured difference was typically a third of that, so a ranking of metals is the calculation's, and may not hold in real contacts. The 25 electron barriers that were calculated at 0.6 eV or less, with 1.5 eV or more for holes, were 0.5 eV too low on average. About a fifth of the library was added after this comparison: most of its magnets, ordered alloys and semimetals, every crystal of over 24 atoms, and those with Pr, Nd or a noble gas. Eleven electron barriers with those metals, seven of them Cr's, were then 0.77 eV off, or 0.43 without Cr on BN, which was 2.2 eV too low. Three more were stopped unfinished.", "properties": {"electron barrier": {"bar": "missed, with an error in a change of substrate of 0.63 eV, against a bar of 0.40 and 1.31 for predicting no change", "least_change_taken_as_resolved": "0.65 eV"}, "hole barrier": {"bar": "missed, with an error in a change of substrate of 0.80 eV, against a bar of 0.40 and 1.71 for predicting no change", "least_change_taken_as_resolved": "0.8 eV"}}, "failed": {"a barrier's change between two metals on one substrate": "an error of 0.44 eV, against a bar of 0.40 and 0.38 for predicting no change", "work of separation": "an error in a change of 1.04 J/m², against a bar of 0.45 and 0.54 for predicting no change"}}, "warnings": ["Nothing tests how far the two crystals would react in time, or whether this interface could be grown. Other faces, endings or oxygen contents can give very different values."], "caution": "Some of these results are doubtful; see the notes after them.", "substrate": {"formula": "GaN", "space_group": "P6_3mc", "lattice_lengths_A": [3.182, 3.182, 5.183], "face": "(10-10)", "cells_in_the_ending": 1, "outer_planes_before_relaxing": "GaN, GaN at 0.9 Å, GaN at 2.8 Å", "on_the_relaxed_bare_face": "each element's outermost atom lies at a depth of 0.0 Å for N and 0.2 Å for Ga", "hse06_gap_eV": 3.2, "r2scan_rvv10_gap_without_spin_orbit_coupling_eV": 2.32, "spin_orbit_coupling_included": true, "bare_ionisation_energy_eV": 6.54, "bare_electron_affinity_eV": 3.34}, "film": {"formula": "TiC", "space_group": "Fm-3m", "lattice_lengths_A": [4.326, 4.326, 4.326], "face": "(100)", "cells_in_the_ending": 1, "outer_planes_before_relaxing": "TiC, TiC at 2.2 Å", "on_the_relaxed_bare_face": "each element's outermost atom lies at a depth of 0.0 Å for C and 0.1 Å for Ti", "note": "The lattice lengths are the unstrained crystal's, and the bare levels the strained film's.", "bare_work_function_eV": 4.62}, "fit": "5 cells of TiC(100) on 3 of GaN(10-10), with [011] along [1-210], in 49.5 Å² and 144 atoms; the film is strained by +4.0% and +1.7% in the plane and −1.1% along its normal", "values": {"electron_barrier_eV": 1.09, "hole_barrier_eV": 2.11, "work_of_separation_J_per_m2": 1.55, "shortest_distance_across_A": 1.55, "interface_dipole_eV": 0.19}, "standard_errors": {}, "definitions": {"electron_barrier_eV": "The substrate's conduction edge less the Fermi level.", "hole_barrier_eV": "The Fermi level less the substrate's valence edge.", "work_of_separation_J_per_m2": "The energy to part the interface into two relaxed slabs, with the film still strained.", "shortest_distance_across_A": "The shortest distance between an atom of the substrate and one of the film.", "interface_dipole_eV": "How far joining raises the film's levels against the substrate's, from where a common vacuum level puts them."}, "search": ["the learned potential PET-MAD, with D3's dispersion, relaxed 32 placings, and has a work of separation of 1.99 J/m² for this one", "GaN ends, before relaxing and in one cell of its face, in GaN, GaN at 0.9 Å, GaN at 2.8 Å", "TiC ends, before relaxing and in one cell of its face, in TiC, TiC at 2.2 Å"], "other_endings": [], "bonding": "shortest distance across 1.55 Å (C–N, the film's atom first); contacts within 1.17 times their covalent radii and 0.7 Å of both atoms' shortest: C–N 2.0 per nm² at 1.55 Å, C–Ga 6.1 per nm² at 2.07–2.19 Å, Ti–N 4.0 per nm² at 2.29–2.31 Å, Ti–Ga 6.1 per nm² at 2.65–3.23 Å", "structure": {"cell_A": [[3.182, 0.0, 0.0], [0.0, 15.548, 0.0], [0.0, 0.0, 43.2]], "symbols": "Ga N Ga N Ga N Ga N Ga N Ga N Ga N Ga N Ga N Ga N Ga N Ga N Ga N Ga N Ga N Ga N Ga N Ga N Ga N Ga N Ga N Ga N Ga N Ga N Ga N Ga N Ga N Ga N Ga N Ga N Ga N Ga N Ga N Ga N Ga N Ga N Ga N Ga N Ga N Ga N Ga N Ga N Ti C Ti C Ti C Ti C Ti C Ti C Ti C Ti C Ti C Ti C Ti C Ti C Ti C Ti C Ti C Ti C Ti C Ti C Ti C Ti C Ti C Ti C Ti C Ti C Ti C Ti C Ti C Ti C Ti C Ti C", "substrate_atoms": 84, "positions_from_the_learned_potential_A": [[3.18, 5.01, 6.81], [0.0, 3.22, 6.55], [1.59, 2.61, 7.35], [1.59, 0.66, 7.43], [1.59, 5.16, 9.33], [1.59, 3.22, 9.27], [0.0, 2.61, 10.18], [3.18, 0.65, 10.19], [3.18, 5.18, 12.03], [3.18, 3.23, 12.03], [1.59, 2.59, 12.95], [1.59, 0.64, 12.95], [1.59, 5.18, 14.79], [1.59, 3.23, 14.79], [0.0, 2.59, 15.71], [0.0, 0.64, 15.71], [3.18, 5.18, 17.54], [3.18, 3.23, 17.54], [1.59, 2.59, 18.46], [1.59, 0.64, 18.46], [1.56, 5.18, 20.24], [1.62, 3.23, 20.28], [0.03, 2.56, 21.14], [0.03, 0.63, 21.29], [3.08, 5.13, 22.86], [0.11, 3.19, 22.94], [1.73, 2.91, 23.95], [1.67, 0.82, 24.28], [3.18, 10.2, 6.81], [0.0, 8.41, 6.55], [1.59, 7.79, 7.35], [1.59, 5.84, 7.43], [1.59, 10.35, 9.33], [1.59, 8.41, 9.27], [0.0, 7.79, 10.18], [3.18, 5.83, 10.19], [3.18, 10.37, 12.03], [3.18, 8.41, 12.03], [1.59, 7.77, 12.95], [1.59, 5.82, 12.95], [1.59, 10.37, 14.79], [1.59, 8.41, 14.79], [0.0, 7.77, 15.71], [0.0, 5.82, 15.71], [3.18, 10.37, 17.54], [3.18, 8.41, 17.54], [1.59, 7.77, 18.46], [1.59, 5.82, 18.46], [1.55, 10.39, 20.31], [1.6, 8.43, 20.32], [0.02, 7.79, 21.22], [3.14, 5.84, 21.1], [3.02, 10.32, 23.1], [0.08, 8.34, 23.14], [1.73, 7.5, 23.96], [1.46, 5.61, 23.78], [3.18, 15.38, 6.81], [0.0, 13.59, 6.55], [1.59, 12.97, 7.35], [1.59, 11.02, 7.43], [1.59, 15.53, 9.33], [1.59, 13.59, 9.27], [0.0, 12.97, 10.18], [3.18, 11.01, 10.19], [3.18, 15.55, 12.03], [3.18, 13.6, 12.03], [1.59, 12.96, 12.95], [1.59, 11.0, 12.95], [1.59, 15.55, 14.79], [1.59, 13.6, 14.79], [0.0, 12.96, 15.71], [0.0, 11.0, 15.71], [3.18, 15.55, 17.54], [3.18, 13.6, 17.54], [1.59, 12.96, 18.46], [1.59, 11.0, 18.46], [1.62, 15.53, 20.32], [1.62, 13.59, 20.32], [0.03, 12.96, 21.25], [3.13, 11.0, 21.24], [0.05, 0.14, 23.17], [0.09, 13.75, 23.1], [1.7, 12.97, 23.92], [1.39, 11.1, 23.86], [2.15, 12.94, 36.56], [0.56, 14.49, 36.65], [0.56, 14.49, 34.5], [2.15, 12.94, 34.51], [2.15, 12.94, 32.37], [0.56, 14.49, 32.38], [0.54, 14.49, 30.24], [2.14, 12.95, 30.23], [2.14, 12.89, 28.11], [0.52, 14.5, 28.06], [0.52, 14.41, 26.09], [2.12, 12.96, 25.95], [2.15, 9.83, 36.56], [0.56, 11.38, 36.65], [0.56, 11.38, 34.5], [2.15, 9.83, 34.51], [2.15, 9.83, 32.37], [0.56, 11.38, 32.38], [0.57, 11.4, 30.26], [2.16, 9.83, 30.27], [2.18, 9.86, 28.2], [0.59, 11.39, 28.11], [0.68, 11.25, 25.95], [2.23, 9.79, 26.09], [2.15, 6.72, 36.56], [0.56, 8.27, 36.65], [0.56, 8.27, 34.5], [2.15, 6.72, 34.51], [2.15, 6.72, 32.37], [0.56, 8.27, 32.38], [0.56, 8.27, 30.27], [2.15, 6.7, 30.25], [2.16, 6.71, 28.14], [0.57, 8.27, 28.19], [0.53, 8.34, 26.23], [2.19, 6.85, 25.99], [2.15, 3.61, 36.56], [0.56, 5.16, 36.65], [0.56, 5.16, 34.5], [2.15, 3.61, 34.51], [2.15, 3.61, 32.37], [0.56, 5.16, 32.38], [0.56, 5.16, 30.24], [2.14, 3.6, 30.21], [2.13, 3.65, 28.08], [0.58, 5.16, 28.03], [0.69, 5.26, 25.88], [2.1, 3.53, 25.87], [2.15, 0.5, 36.56], [0.56, 2.05, 36.65], [0.56, 2.06, 34.5], [2.15, 0.5, 34.51], [2.15, 0.5, 32.37], [0.56, 2.05, 32.38], [0.54, 2.06, 30.23], [2.13, 0.5, 30.2], [2.09, 0.49, 28.11], [0.52, 2.04, 28.07], [0.51, 2.04, 26.12], [2.07, 0.46, 25.72]], "relaxed_positions_A": [[3.18, 5.01, 6.81], [0.0, 3.22, 6.55], [1.59, 2.61, 7.35], [1.59, 0.66, 7.43], [1.59, 5.16, 9.33], [1.59, 3.22, 9.27], [0.0, 2.61, 10.18], [3.18, 0.65, 10.19], [3.18, 5.18, 12.03], [3.18, 3.23, 12.03], [1.59, 2.59, 12.95], [1.59, 0.64, 12.95], [1.59, 5.18, 14.79], [1.59, 3.23, 14.79], [0.0, 2.59, 15.71], [0.0, 0.64, 15.71], [3.18, 5.18, 17.54], [3.18, 3.23, 17.54], [1.59, 2.59, 18.46], [1.59, 0.64, 18.46], [1.56, 5.18, 20.25], [1.62, 3.23, 20.27], [0.03, 2.57, 21.15], [0.03, 0.63, 21.28], [3.06, 5.14, 22.88], [0.11, 3.19, 22.94], [1.73, 2.89, 23.97], [1.67, 0.8, 24.28], [3.18, 10.2, 6.81], [0.0, 8.41, 6.55], [1.59, 7.79, 7.35], [1.59, 5.84, 7.43], [1.59, 10.35, 9.33], [1.59, 8.41, 9.27], [0.0, 7.79, 10.18], [3.18, 5.83, 10.19], [3.18, 10.37, 12.03], [3.18, 8.41, 12.03], [1.59, 7.77, 12.95], [1.59, 5.82, 12.95], [1.59, 10.37, 14.79], [1.59, 8.41, 14.79], [0.0, 7.77, 15.71], [0.0, 5.82, 15.71], [3.18, 10.37, 17.54], [3.18, 8.41, 17.54], [1.59, 7.77, 18.46], [1.59, 5.82, 18.46], [1.55, 10.38, 20.31], [1.6, 8.43, 20.31], [0.02, 7.78, 21.22], [3.14, 5.84, 21.1], [3.01, 10.32, 23.1], [0.08, 8.34, 23.12], [1.72, 7.5, 23.96], [1.44, 5.62, 23.77], [3.18, 15.38, 6.81], [0.0, 13.59, 6.55], [1.59, 12.97, 7.35], [1.59, 11.02, 7.43], [1.59, 15.53, 9.33], [1.59, 13.59, 9.27], [0.0, 12.97, 10.18], [3.18, 11.01, 10.19], [3.18, 15.55, 12.03], [3.18, 13.6, 12.03], [1.59, 12.96, 12.95], [1.59, 11.0, 12.95], [1.59, 15.55, 14.79], [1.59, 13.6, 14.79], [0.0, 12.96, 15.71], [0.0, 11.0, 15.71], [3.18, 15.55, 17.54], [3.18, 13.6, 17.54], [1.59, 12.96, 18.46], [1.59, 11.0, 18.46], [1.62, 15.53, 20.33], [1.62, 13.59, 20.31], [0.03, 12.95, 21.25], [3.13, 11.0, 21.22], [0.05, 0.11, 23.17], [0.09, 13.73, 23.09], [1.71, 12.94, 23.94], [1.39, 11.08, 23.84], [2.15, 12.95, 36.6], [0.56, 14.5, 36.69], [0.56, 14.51, 34.54], [2.15, 12.95, 34.55], [2.15, 12.95, 32.41], [0.56, 14.5, 32.42], [0.54, 14.49, 30.29], [2.14, 12.96, 30.27], [2.13, 12.9, 28.16], [0.52, 14.51, 28.1], [0.5, 14.43, 26.13], [2.12, 12.97, 25.96], [2.15, 9.84, 36.6], [0.56, 11.39, 36.69], [0.56, 11.4, 34.54], [2.15, 9.84, 34.55], [2.15, 9.84, 32.41], [0.56, 11.39, 32.42], [0.57, 11.4, 30.3], [2.16, 9.85, 30.31], [2.17, 9.86, 28.23], [0.59, 11.4, 28.14], [0.7, 11.28, 26.02], [2.22, 9.81, 26.12], [2.15, 6.73, 36.6], [0.56, 8.28, 36.69], [0.56, 8.29, 34.54], [2.15, 6.73, 34.55], [2.15, 6.73, 32.41], [0.56, 8.28, 32.42], [0.56, 8.28, 30.31], [2.16, 6.72, 30.28], [2.17, 6.73, 28.18], [0.57, 8.28, 28.21], [0.53, 8.35, 26.24], [2.19, 6.86, 26.0], [2.15, 3.62, 36.6], [0.56, 5.17, 36.69], [0.56, 5.18, 34.54], [2.15, 3.62, 34.55], [2.15, 3.62, 32.41], [0.56, 5.17, 32.42], [0.57, 5.17, 30.28], [2.14, 3.62, 30.24], [2.14, 3.66, 28.13], [0.6, 5.18, 28.06], [0.74, 5.26, 25.94], [2.12, 3.54, 25.89], [2.15, 0.51, 36.6], [0.56, 2.06, 36.69], [0.56, 2.07, 34.54], [2.15, 0.51, 34.55], [2.15, 0.51, 32.41], [0.56, 2.06, 32.42], [0.55, 2.08, 30.28], [2.13, 0.51, 30.24], [2.09, 0.5, 28.19], [0.53, 2.05, 28.11], [0.51, 2.04, 26.15], [2.07, 0.47, 25.74]], "largest_force_eV_per_A": 0.067}, "notes_on_the_results": {"known_limit": "Against measurements of liquid metals on crystals with a gap, this method's works of separation did worse than predicting no change. They are those of ideal, clean faces, and can be many times the measured ones, above all on diamond, SiC and nitrides. "}, "run_times": ["structure search with the learned potential PET-MAD and D3 (144 atoms): 249 s on 16 vCPUs (AMD EPYC).", "r²SCAN+rVV10 potentials and edges of a bulk crystal in our DFT code (4 atoms): 6 s on 16 vCPUs (Intel Xeon).", "HSE06 band edges of a bulk crystal in our DFT code (4 atoms): 9 s on 16 vCPUs (Intel Xeon).", "r²SCAN+rVV10 relaxation of a slab in our DFT code, 3 runs (60 to 144 atoms): 36 to 650 s each on 16 vCPUs (AMD EPYC, Intel Xeon).", "r²SCAN+rVV10 single point of a slab in our DFT code, 3 runs (60 to 144 atoms): 36 to 173 s each on 16 vCPUs (AMD EPYC)."]}